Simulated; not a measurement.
{"series": "The 180° wall on (010), with the tetragonal pattern reversed and the polar layers in register, which is locally Pbca, moving so that the threefold oxygens pass through the cations' plane, into the next tetrahedron along c, with Al in place of a cation, with a charge of −1, at (0, 0, 0) of the non-polar parent's cell, in a supercell of 168 sites", "what_changes": "the crystal", "about": "These values are gathered from the members' own records, and the series may have further members that aren't given here. A pair of members is compared in the methods that have both. The methods disagree on it if two put it in opposite orders, each by more than any stated margin, and it's otherwise too close to tell if one is within that margin. Signs are counted likewise. A percentage is null where the mean size is within the margin. Agreement between methods doesn't show that they're right.", "quantities": [{"quantity": "the defect's binding energy to the wall, in eV", "methods_and_checks": ["Plane-wave PAW DFT at 0 K in the DFT code. The structures are r²SCAN+rVV10's, and the other methods are single points on those, scaled to their own lattices. No measured binding energy was found. In cells of 1.5 to 2.25 times the area, those of 54 cases in wurtzites changed on average by 7% of their mean size (one more took another form), three in PbTiO₃ by 27% and nine in HfO₂ by 23%."], "members": [{"member": "HfO₂", "r²SCAN+rVV10": 0.011, "r²SCAN": 0.012, "PBEsol": 0.01, "LDA": 0.01, "HSE06": 0.011}, {"member": "Hf₀.₅Zr₀.₅O₂ (ordered, in planes that alternate along c)", "r²SCAN+rVV10": 0.015, "r²SCAN": 0.003, "PBEsol": 0.001, "LDA": 0.011, "HSE06": 0.002}, {"member": "ZrO₂", "r²SCAN+rVV10": 0.012, "r²SCAN": 0.001, "PBEsol": 0.001, "LDA": 0.012, "HSE06": 0.001}], "agreement": {"margin": 0.02, "all methods": {"on_each_member's_sign": {"agree": 0, "disagree": 0, "too_close_to_tell": 3}, "on_each_pair's_order": {"agree": 0, "disagree": 0, "too_close_to_tell": 3}}, "r²SCAN against r²SCAN+rVV10": {"on_each_member's_sign": {"agree": 0, "disagree": 0, "too_close_to_tell": 3}, "on_each_pair's_order": {"agree": 0, "disagree": 0, "too_close_to_tell": 3}, "mean_difference": -0.00733, "mean_absolute_difference_as_percent_of_the_mean_size": null, "mean_absolute_difference_in_changes_between_members_as_percent_of_their_mean_size": null}, "PBEsol against r²SCAN+rVV10": {"on_each_member's_sign": {"agree": 0, "disagree": 0, "too_close_to_tell": 3}, "on_each_pair's_order": {"agree": 0, "disagree": 0, "too_close_to_tell": 3}, "mean_difference": -0.00867, "mean_absolute_difference_as_percent_of_the_mean_size": null, "mean_absolute_difference_in_changes_between_members_as_percent_of_their_mean_size": null}, "LDA against r²SCAN+rVV10": {"on_each_member's_sign": {"agree": 0, "disagree": 0, "too_close_to_tell": 3}, "on_each_pair's_order": {"agree": 0, "disagree": 0, "too_close_to_tell": 3}, "mean_difference": -0.00167, "mean_absolute_difference_as_percent_of_the_mean_size": null, "mean_absolute_difference_in_changes_between_members_as_percent_of_their_mean_size": null}, "HSE06 against r²SCAN+rVV10": {"on_each_member's_sign": {"agree": 0, "disagree": 0, "too_close_to_tell": 3}, "on_each_pair's_order": {"agree": 0, "disagree": 0, "too_close_to_tell": 3}, "mean_difference": -0.008, "mean_absolute_difference_as_percent_of_the_mean_size": null, "mean_absolute_difference_in_changes_between_members_as_percent_of_their_mean_size": null}}}, {"quantity": "the barrier of the step through the defect, as the mean of its two directions, less the clean wall's, in eV", "methods_and_checks": ["Plane-wave PAW DFT at 0 K in the DFT code. The structures are r²SCAN+rVV10's, and the other methods are single points on those, scaled to their own lattices. These barriers are for a periodic cell, and none has been checked against a measurement. In AlN eight defects' effects on one changed by 100% of their mean size, on average, in a cell of twice the area."], "members": [{"member": "HfO₂", "r²SCAN+rVV10": -0.025, "r²SCAN": -0.028, "PBEsol": -0.042, "LDA": -0.069, "HSE06": -0.046}, {"member": "Hf₀.₅Zr₀.₅O₂ (ordered, in planes that alternate along c)", "r²SCAN+rVV10": -0.023, "r²SCAN": -0.028, "PBEsol": -0.045, "LDA": -0.07, "HSE06": -0.047}, {"member": "ZrO₂", "r²SCAN+rVV10": -0.032, "r²SCAN": -0.039, "PBEsol": -0.048, "LDA": -0.073, "HSE06": -0.053}], "agreement": {"margin": 0.02, "all methods": {"on_each_member's_sign": {"agree": 3, "disagree": 0}, "on_each_pair's_order": {"agree": 0, "disagree": 0, "too_close_to_tell": 3}}, "r²SCAN against r²SCAN+rVV10": {"on_each_member's_sign": {"agree": 3, "disagree": 0}, "on_each_pair's_order": {"agree": 0, "disagree": 0, "too_close_to_tell": 3}, "mean_difference": -0.005, "mean_absolute_difference_as_percent_of_the_mean_size": 18.8, "mean_absolute_difference_in_changes_between_members_as_percent_of_their_mean_size": null}, "PBEsol against r²SCAN+rVV10": {"on_each_member's_sign": {"agree": 3, "disagree": 0}, "on_each_pair's_order": {"agree": 0, "disagree": 0, "too_close_to_tell": 3}, "mean_difference": -0.0183, "mean_absolute_difference_as_percent_of_the_mean_size": 68.7, "mean_absolute_difference_in_changes_between_members_as_percent_of_their_mean_size": null}, "LDA against r²SCAN+rVV10": {"on_each_member's_sign": {"agree": 3, "disagree": 0}, "on_each_pair's_order": {"agree": 0, "disagree": 0, "too_close_to_tell": 3}, "mean_difference": -0.044, "mean_absolute_difference_as_percent_of_the_mean_size": 165.0, "mean_absolute_difference_in_changes_between_members_as_percent_of_their_mean_size": null}, "HSE06 against r²SCAN+rVV10": {"on_each_member's_sign": {"agree": 3, "disagree": 0}, "on_each_pair's_order": {"agree": 0, "disagree": 0, "too_close_to_tell": 3}, "mean_difference": -0.022, "mean_absolute_difference_as_percent_of_the_mean_size": 82.5, "mean_absolute_difference_in_changes_between_members_as_percent_of_their_mean_size": null}}}, {"quantity": "the highest climb to pass the defect, in the harder direction, less the clean wall's barrier, in eV", "methods_and_checks": ["Plane-wave PAW DFT at 0 K in the DFT code. The structures are r²SCAN+rVV10's, and the other methods are single points on those, scaled to their own lattices. These barriers are for a periodic cell, and none has been checked against a measurement. In AlN eight defects' effects on one changed by 100% of their mean size, on average, in a cell of twice the area."], "members": [{"member": "HfO₂", "r²SCAN+rVV10": 0.25, "r²SCAN": 0.271, "PBEsol": 0.212, "LDA": 0.192, "HSE06": 0.282}, {"member": "Hf₀.₅Zr₀.₅O₂ (ordered, in planes that alternate along c)", "r²SCAN+rVV10": 0.252, "r²SCAN": 0.271, "PBEsol": 0.214, "LDA": 0.19, "HSE06": 0.283}, {"member": "ZrO₂", "r²SCAN+rVV10": 0.236, "r²SCAN": 0.261, "PBEsol": 0.207, "LDA": 0.179, "HSE06": 0.281}], "agreement": {"margin": 0.02, "all methods": {"on_each_member's_sign": {"agree": 3, "disagree": 0}, "on_each_pair's_order": {"agree": 0, "disagree": 0, "too_close_to_tell": 3}}, "r²SCAN against r²SCAN+rVV10": {"on_each_member's_sign": {"agree": 3, "disagree": 0}, "on_each_pair's_order": {"agree": 0, "disagree": 0, "too_close_to_tell": 3}, "mean_difference": 0.0217, "mean_absolute_difference_as_percent_of_the_mean_size": 8.8, "mean_absolute_difference_in_changes_between_members_as_percent_of_their_mean_size": null}, "PBEsol against r²SCAN+rVV10": {"on_each_member's_sign": {"agree": 3, "disagree": 0}, "on_each_pair's_order": {"agree": 0, "disagree": 0, "too_close_to_tell": 3}, "mean_difference": -0.035, "mean_absolute_difference_as_percent_of_the_mean_size": 14.2, "mean_absolute_difference_in_changes_between_members_as_percent_of_their_mean_size": null}, "LDA against r²SCAN+rVV10": {"on_each_member's_sign": {"agree": 3, "disagree": 0}, "on_each_pair's_order": {"agree": 0, "disagree": 0, "too_close_to_tell": 3}, "mean_difference": -0.059, "mean_absolute_difference_as_percent_of_the_mean_size": 24.0, "mean_absolute_difference_in_changes_between_members_as_percent_of_their_mean_size": null}, "HSE06 against r²SCAN+rVV10": {"on_each_member's_sign": {"agree": 3, "disagree": 0}, "on_each_pair's_order": {"agree": 0, "disagree": 0, "too_close_to_tell": 3}, "mean_difference": 0.036, "mean_absolute_difference_as_percent_of_the_mean_size": 14.6, "mean_absolute_difference_in_changes_between_members_as_percent_of_their_mean_size": null}}}]}